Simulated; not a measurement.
{"series": "Adsorption of the methylchlorosilanes on bare β-Ga₂O₃(010)", "what_changes": "the number of Cl", "about": "These values are gathered from the members' own records, and the series may have further members that aren't given here. A pair of members is compared in the methods that have both. The methods disagree on it if two put it in opposite orders, each by more than any stated margin, and it's otherwise too close to tell if one is within that margin. Signs are counted likewise. A percentage is null where the mean size is within the margin. Agreement between methods doesn't show that they're right.", "quantities": [{"quantity": "adsorption energy, in eV", "methods_and_checks": ["Plane-wave PAW DFT, with one adsorbate in a periodic slab's cell. A learned potential proposed the poses, r²SCAN+rVV10 relaxed the best, and the other functionals took its lowest structure, which they relaxed again on metals and left as it was elsewhere, so another form may be lower in them. Each value is for the lowest structure found in which the adsorbate stays whole, counted from the clean slab and the free adsorbate, and is negative for binding. A member that reacted in every start, or in effect in its lowest structure, is missing. Reactions weren't searched for and no barrier was calculated, so a member with no remark on a lower product may be only metastable too. Members can also differ in their cell, as each one's coverage shows, and unlike surfaces in their slab's thickness and in how fully they're ended."], "members": [{"member": "SiMe4", "note": "0.7 per nm²; C partly bonded to the surface's Ga at 2.51 Å; counted from a metastable form of the clean slab; its class is unchecked against measurements", "r²SCAN+rVV10": -0.9, "rev-vdW-DF2": -0.65, "RPBE-D3": -0.59, "HSE06-D3": -0.92, "ωB97M-V": -0.89}, {"member": "SiMe3Cl", "note": "0.7 per nm²; Cl bonded to the surface's Ga at 2.44 Å; counted from a metastable form of the clean slab; the search also met a lower product of a reaction, at -2.89 eV in r²SCAN+rVV10; its class is unchecked against measurements", "r²SCAN+rVV10": -1.16, "rev-vdW-DF2": -0.93, "RPBE-D3": -0.82, "HSE06-D3": -1.19, "ωB97M-V": -1.16}, {"member": "SiCl4", "note": "0.7 per nm²; Si bonded to the surface's O at 1.80 Å; counted from a metastable form of the clean slab; the search also met a lower product of a reaction, at -5.22 eV in r²SCAN+rVV10; its class is unchecked against measurements", "r²SCAN+rVV10": -2.14, "rev-vdW-DF2": -1.81, "RPBE-D3": -1.36, "HSE06-D3": -2.28, "ωB97M-V": -2.26}], "agreement": {"margin": 0.05, "all methods": {"on_each_member's_sign": {"agree": 3, "disagree": 0}, "on_each_pair's_order": {"agree": 3, "disagree": 0}}, "rev-vdW-DF2 against r²SCAN+rVV10": {"on_each_member's_sign": {"agree": 3, "disagree": 0}, "on_each_pair's_order": {"agree": 3, "disagree": 0}, "mean_difference": 0.27, "mean_absolute_difference_as_percent_of_the_mean_size": 19.3, "mean_absolute_difference_in_changes_between_members_as_percent_of_their_mean_size": 8.1}, "RPBE-D3 against r²SCAN+rVV10": {"on_each_member's_sign": {"agree": 3, "disagree": 0}, "on_each_pair's_order": {"agree": 3, "disagree": 0}, "mean_difference": 0.477, "mean_absolute_difference_as_percent_of_the_mean_size": 34.0, "mean_absolute_difference_in_changes_between_members_as_percent_of_their_mean_size": 37.9}, "HSE06-D3 against r²SCAN+rVV10": {"on_each_member's_sign": {"agree": 3, "disagree": 0}, "on_each_pair's_order": {"agree": 3, "disagree": 0}, "mean_difference": -0.0633, "mean_absolute_difference_as_percent_of_the_mean_size": 4.5, "mean_absolute_difference_in_changes_between_members_as_percent_of_their_mean_size": 9.7}, "ωB97M-V against r²SCAN+rVV10": {"on_each_member's_sign": {"agree": 3, "disagree": 0}, "on_each_pair's_order": {"agree": 3, "disagree": 0}, "mean_difference": -0.0367, "mean_absolute_difference_as_percent_of_the_mean_size": 3.1, "mean_absolute_difference_in_changes_between_members_as_percent_of_their_mean_size": 10.5}}}]}